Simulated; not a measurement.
{"property": "local vibrational modes of a defect", "host": "4H-SiC", "formula": "SiC", "defect": "B on a site of C paired with an interstitial F", "symbol": "B_C–F_i", "charge": "+2", "space_group_of_the_host": "P6_3mc", "series": ["Local modes of B on a site of C paired with another defect, in 4H-SiC", "Local modes of B_C–F_i in 4H-SiC, by charge", "Local modes of B_C–F_i(+2) across hosts"], "method": "Every value is calculated by DFT, and not measured, in the plane-wave PAW program VASP 6.6.1, and is in the meta-GGA r²SCAN unless it's under another method's name. The cell has 96 sites, on the lattice of r²SCAN in our DFT code, with one mean-value k-point, a cutoff of 500 eV and the PAW files B_GW, C_GW_new, F_GW_new and Si. Its charge has a uniform background, and its forces no correction for that. Each run began with a rough one in PBEsol, from neutral atoms, whose mismatch in charge can set off a BRMIX warning there. The form and spin that it starts from were the lowest at this charge in HSE06, in a search of many sites, shapes and spins in our DFT code, on an earlier build, in which this charge is stable for some Fermi levels. That leaves out states whose carrier spreads into the host's bands. Such a search misses a lower form in about 4% of cases. r²SCAN relaxed that start, and moved each light atom (F#2 and B#1) by ±0.02 Å along three axes. The other force constants began as the perfect supercell's in r²SCAN, with guessed springs for new bonds. Those that a local mode needs were then calculated, by further moves along it, until at least 95% of it lay along calculated moves. That analysis is by our own code. To compare methods, the screened hybrid HSE06 and the GGAs PBEsol and RPBE were each set to relax the defect in that cell, and to move it there along the highest of those modes, up to three (only the highest of a degenerate set), allowing for a small change in their shape. All keep that one lattice. Each method's own would change its values. There is no dispersion term, spin–orbit coupling, temperature or zero-point expansion of the lattice.", "lab_check": "For modes of heavier atoms, r²SCAN passed a check against 45 measured lines in semiconductors, with none in an oxide. It found no mode for one. Its harmonic values of the rest were 2.0% off on average and 9% at worst, and its changes between defects in one host were 8% off, with the right sign in 269 of the 270 that were over 3%. HSE06 was about 2% off, and PBEsol and RPBE 3 to 4% too low. Over both H and heavier atoms, 45 isotope shifts were 4.6% off. Most of the measured lines were read in abstracts, reviews and tables, and no mode in a gap of the host's bands was among them.", "known_error": "In 95 defects in oxides, nitrides and other crystals with wide gaps, a cell of about twice this size changed local modes by 0.5% on average and 2.6% at most, but for one that relaxed otherwise. A 2×2×2 k-mesh changed those of about 120 defects by 0.2% on average and 3% at most. Harder PAW files at 950 eV changed 115 defects' modes by 0.5% on average and 7% at most. Moving every atom changed three defects' by at most 0.2%. A mode near a band's edge can count as local in one cell and not in another, and one can be missed if it's weakly localised, above all in a gap, or if it lies mostly on a displaced neighbour. Under 1,000 cm⁻¹ HSE06's values, which come from its forces, are now and then rough. ", "definitions": "A local mode here lies outside the perfect crystal's phonon bands (over 1% above their top, or in a gap and 2.5% clear of them), and has at least 30% of its kinetic energy on the light atoms and their neighbours. The defect's other atoms may have modes of their own, which are given apart, and only where they were calculated and lie over 2% above the bands. The point group is that of the atoms within about 3 Å of the defect, to 0.05 Å. Modes that it makes degenerate are given as one, at their mean, since the cell's shape and its k-points can split them, and can lower the point group too. Wavenumbers are harmonic unless they're called anharmonic, and are for each element's commonest isotope. Whether a mode shows in infrared absorption or Raman scattering isn't calculated. A light atom's force constants and own wavenumbers are with every other atom held, along its three principal axes, and aren't lines of a spectrum. Its quartiles are those of the wavenumbers among which its kinetic energy along that axis is shared once all atoms move. Inside the host's bands these are rough, since they rest mostly on the perfect crystal's force constants, and are no sharp lines. A small v is a vacancy.", "notes": ["In the search this charge was stable over less than 0.15 eV of Fermi levels in HSE06 and not stable in r²SCAN, so it may not occur in equilibrium."], "structure_in_r²SCAN": {"shape": "One B lies 0.46 Å from a 4-fold site of C, with 1 F at 1.40 Å and 2 Si at 1.90 Å. One F lies 0.95 Å from a 4-fold site of C, with 1 B at 1.40 Å and 2 Si at 1.84 to 2.24 Å. Those two atoms are 1.40 Å apart.", "point_group": "Cs", "atoms_Å": {"B#1": "0.000 0.000 0.000", "F#2": "1.051 -0.597 -0.708", "Si#3": "2.255 -1.300 0.497", "Si#4": "0.327 1.800 0.497", "Si#5": "-1.393 -1.187 0.504", "Si#6": "0.376 -0.216 -2.807"}, "largest_force_left_eV/Å": 0.006}, "electrons_in_r²SCAN": {"net_spin_μB": 0, "least_gap_within_one_spin_at_the_k_point_eV": 1.96, "energies_of_other_net_spins_above_it_unrelaxed_eV": {"2 μB": 1.47}}, "top_of_the_host's_phonon_bands_in_r²SCAN": "956 cm⁻¹, from the force constants of a perfect cell of 160 sites. Those lack the long-range field of the longest longitudinal optical waves, which may lie higher, or in a gap. Without that field a gap among the optical bands can also close, and a mode in it then isn't listed.", "local_modes": [{"r²SCAN_wavenumber_cm⁻¹": 1055, "degeneracy": 1, "lies": "10% above the host's phonon bands", "motion": "It mainly stretches F#2–B#1.", "shares_of_its_kinetic_energy": {"B#1": 0.65, "F#2": 0.25, "Si#5": 0.02}, "moves_for_a_longest_of_1": {"B#1": "-0.76 0.39 0.53", "F#2": "0.34 -0.19 -0.26", "Si#3": "0.05 -0.03 0.05", "Si#4": "-0.03 -0.09 -0.02", "Si#5": "0.07 0.09 -0.02"}, "changes_of_bonds_with_those_moves": {"B#1–F#2": 1.47, "B#1–Si#4": -0.47, "B#1–Si#5": -0.57}, "direction_of_B#1's_move": "58° from the c axis", "isotopes_in_r²SCAN": [{"change": "¹⁰B in place of ¹¹B at B#1", "wavenumber_cm⁻¹": 1089, "shift_cm⁻¹": 33.9}], "by_method_cm⁻¹": {"r²SCAN": 1055, "HSE06": 1090, "PBEsol": 1042, "RPBE": 1034}, "methods'_range_as_%_of_their_mean": 5.3}, {"r²SCAN_wavenumber_cm⁻¹": 1026, "degeneracy": 1, "lies": "7% above the host's phonon bands", "motion": "B#1 moves to and fro between Si#4 and Si#5, lengthening one distance as it shortens the other: an asymmetric stretch.", "shares_of_its_kinetic_energy": {"B#1": 0.75, "Si#4": 0.11, "Si#5": 0.1}, "moves_for_a_longest_of_1": {"B#1": "-0.47 -0.88 -0.02", "Si#4": "0.08 0.23 0.04", "Si#5": "0.15 0.17 -0.04"}, "changes_of_bonds_with_those_moves": {"B#1–Si#4": 1.16, "B#1–Si#5": -1.12}, "direction_of_B#1's_move": "89° from the c axis", "isotopes_in_r²SCAN": [{"change": "¹⁰B in place of ¹¹B at B#1", "wavenumber_cm⁻¹": 1063, "shift_cm⁻¹": 37.8}], "by_method_cm⁻¹": {"r²SCAN": 1026, "HSE06": 1026, "PBEsol": 998, "RPBE": 1013}, "methods'_range_as_%_of_their_mean": 2.7}], "light_atoms_in_r²SCAN": [{"atom": "F#2", "neighbours_Å": {"B#1": 1.401, "Si#3": 1.843, "Si#6": 2.238}, "principal_axes": [{"axis": "-0.75 0.43 0.50", "force_constant_eV/Å²": 29.7, "own_wavenumber_cm⁻¹": 652, "quartiles_cm⁻¹": [330, 480, 940]}, {"axis": "0.44 -0.25 0.86", "force_constant_eV/Å²": 7.09, "own_wavenumber_cm⁻¹": 319, "quartiles_cm⁻¹": [220, 270, 340]}, {"axis": "0.50 0.87 0.00", "force_constant_eV/Å²": 4.82, "own_wavenumber_cm⁻¹": 263, "quartiles_cm⁻¹": [190, 190, 290]}]}, {"atom": "B#1", "neighbours_Å": {"F#2": 1.401, "Si#4": 1.896, "Si#5": 1.898}, "principal_axes": [{"axis": "-0.53 -0.85 0.03", "force_constant_eV/Å²": 34.0, "own_wavenumber_cm⁻¹": 916, "quartiles_cm⁻¹": [930, 1030, 1030]}, {"axis": "0.72 -0.46 -0.52", "force_constant_eV/Å²": 32.1, "own_wavenumber_cm⁻¹": 890, "quartiles_cm⁻¹": [440, 1050, 1050]}, {"axis": "0.46 -0.26 0.85", "force_constant_eV/Å²": 6.22, "own_wavenumber_cm⁻¹": 392, "quartiles_cm⁻¹": [300, 390, 440]}]}], "bonds_by_method_Å": {"B#1–F#2": {"r²SCAN": 1.401, "HSE06": 1.389, "PBEsol": 1.405, "RPBE": 1.411}}, "host_crystal": {"primitive_cell_Å": ["3.0779 0.0000 0.0000", "-1.5390 2.6655 0.0000", "0.0000 0.0000 10.0772"], "supercell_matrices": {"96 sites": [[4, 2, 0], [-2, 2, 0], [1, 2, 1]]}}, "run_times": ["r²SCAN relaxation, force constants and local modes, in VASP, in the small cell (97 atoms): 1,198 s on 16 vCPUs (AMD EPYC).", "HSE06 relaxation and displacements, in VASP, in the small cell (97 atoms): 1,006 s on 32 vCPUs (AMD EPYC).", "PBEsol relaxation and displacements, in VASP, in the small cell (97 atoms): 262 s on 16 vCPUs (AMD EPYC).", "RPBE relaxation and displacements, in VASP, in the small cell (97 atoms): 308 s on 16 vCPUs (AMD EPYC).", "r²SCAN single point at another spin, in VASP, in the small cell (97 atoms): 104 s on 16 vCPUs (Intel Xeon)."]}